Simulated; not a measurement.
{"film": "amorphous Ga–Zn oxide (Ga:Zn = 5:1)", "defect": "one F in place of an O", "series": "F atoms in place of O in amorphous Ga–Zn oxide (Ga:Zn = 5:1), from site to site", "method": "Plane-wave PAW DFT in our DFT code, at the one k-point (¼, ¼, ¼) and at the film's own fixed lattice. r²SCAN found the structures, with the middle of a smooth cutoff at 330 eV in the searches and then at 540 eV. HSE06, DD-PBE0 and HISS are single points at those structures, at 510 eV. DD-PBE0 has 1/ε∞ = 0.309 of exact exchange, by the film's calculated ε∞, and HISS is a double range-separated hybrid. An even number of electrons was relaxed without spin, and then tested for a lower magnetic state in r²SCAN, but not in the hybrids. \"HSE06, relaxed\" is no single point, but has each structure converged again in HSE06. At each charge DFT relaxed starting structures about the site. Where a first round of those gave a form of the wanted sort, with an even number of electrons, a learned potential proposed more. The lowest form of that sort was taken, which needn't be the lowest in the cell. Where hops were searched, it then settled, step by step, into any lower minimum that it reaches with its charge kept, either over less than 0.2 eV or, if that minimum is no hop away, by a way no higher than its lowest hop. The film wasn't annealed about it. At +1 it's the ion F⁻ at the chosen O's site, or within 2.5 Å of it. At −1, r²SCAN searched for a form that traps two further electrons on metals, of which one lies within 4.2 Å of that site or of the ion. Where there is none, or the level (+1/−1) lies over the conduction edge, it's a shallow donor as far as this search shows, and any such trap is at most metastable. Its starts had the ion at or beside its site, so that form and level are for an ion that has had no time to diffuse away. Parting into a neutral vacancy and a distant ion is often lower, and is estimated apart, where both were calculated. That adds the vacancy's formation energy to that of the added ion that is its cell's lowest in r²SCAN, with no interaction or barrier. Charge 0 wasn't searched, since all three traps of one electron that we tested gave it to the band in a larger cell. A hop moves the defect by over 1.5 Å, or changes which anions are bonded to each other. It keeps its charge all the way, and in r²SCAN has a barrier back of at least 0.15 eV. Ways on which the charge leaves for a band weren't aimed at, and don't count. A move of under 2.5 Å counts only if the ion both loses a metal and gains one. Changing places with an O was hardly searched. A hop may only cross the void that it's in, and leaving that can take several times as much, so the lowest doesn't show how mobile it is. Its hops were aimed at places between the film's atoms. Most leave its own site vacant, though an O may move in. Those by way of a second vacancy, which may be far lower, weren't searched. A hop's barrier is r²SCAN's highest saddle over the start, with no zero-point energy or correction for images. Where it has several, those within 0.1 eV of that one were tested too, and some lower ones, as where its prefactor is large. Its rate adds the waiting time over any of them that lengthens the wait by a quarter or more in some method. An untested one may still be the slowest. A rate is along that one way, and counts no time in any minimum but the start. A hop's end may fall further. A single hop may be undone, so these aren't the activation energies of diffusion. Climbing-image nudged elastic bands (NEBs) ran towards the likeliest neighbouring minima. A saddle was sought at each hump, and any that converged was relaxed down both sides, until saddles, or NEBs with no hump, joined the two ends, or a few rounds had run. The lowest hops found are given, with each sort of end in turn. Rates are from harmonic transition-state theory with quantum modes and no thermal expansion, times Skodje and Truhlar's tunnelling factor for a parabolic barrier. A prefactor is one saddle's rate divided by exp(−barrier/kT), so it includes the zero-point energy, which the barrier leaves out. Every method's rate has r²SCAN's prefactor, in which any other mode within 15 cm⁻¹ of zero counts as 15. The modes are the whole cell's, at the lower cutoff. Structures and charges are r²SCAN's. A way that was still unjoined after a few rounds of NEBs was dropped, unless those put it under every joined hop, in which case more were run. In, Ga and Zn count as bonded to O, F or N within 2.65, 2.35 and 2.5 Å, and to Cl within 0.35 more. Two anions are bonded within 2.1 Å, or 2.3 with Cl. A metal's count of O leaves out an added O₂. Its bond to O is broken or made if it passes that length by 0.15 Å on both sides.", "film's_making": "The film is modelled by 8 cubic, periodic and stoichiometric cells of 174 atoms, with no surface and no hydrogen of their own. A learned potential cooled each from a melt, at 10 K/ps from 1,900 to 700 K, at no pressure. r²SCAN relaxed the cells to zero pressure, though a cube keeps a shear stress of about 1 GPa, and aged them: it put a vacancy (neutral, and +2) or a proton at each O, or a hydride beside each metal atom, relaxed, undid that and relaxed again, and kept any form that was over 0.04 eV lower with no O–O or metal–metal bond. A wider search can still find lower ones. A sputtered or ALD film isn't made so, and its structure may differ.", "known_errors": "At 14 sites of seven such defects in two compositions, r²SCAN's search was repeated with about twice the starts and paths. Two, of F and Cl in an O's place, found lower starts and hadn't ended. Of the others' 14 lowest barriers, eight stayed within 0.05 eV, and six fell, by 3 to 23%, so a lower hop is often missed. Converged again in cells four times as large, in r²SCAN at the lower cutoff, 13 barriers moved by 0.06 eV (root mean square; 4% of their mean), and one of them by about 20%. Another, which moves 26 atoms, didn't converge there. At the same structures, 94 r²SCAN barriers, none of them O₂'s, differed in VASP by 0.05 eV (root mean square; 4% of their mean), and the oxide ion's by 9%. Against the RPA at the same structures, 131 barriers of F, Cl, N₂ and the oxide ion differed by 8% in r²SCAN, 4% in HSE06, 5% in DD-PBE0 and 14% in HISS (root mean squares, over their mean of 1.3 eV). These defects' prefactors weren't tested, and nor was the harmonic approximation.", "lab_check": "We know of no measured barrier or rate that is surely this defect's, so these values are unchecked.", "cell": {"atoms": "Ga60 Zn12 O102", "side_Å": 12.89, "film's_density_g/cm³": 5.2}, "site": "cell 2, site 108 (Ga3), an O that was chosen at random, apart from its cell's others", "charges": [{"charge": "+1", "start": {"it_is": "a fluoride ion", "its_anions": [{"atom": "F", "its_metals_(and_how_many_O_each_has)": "Ga at 1.86 Å (3 O), Ga at 1.99 Å (4 O)", "Bader_charge_e": -0.79}]}, "search": "54 relaxations at neighbouring places, 20 NEBs and 20 saddles, some of which may be the same", "hops": [{"hop": "F moves to another place", "its_move_Å": 2.28, "its_metals": {"kept": "Ga", "lost": "Ga", "gained": "Zn"}, "from_its_site_at_the_start_and_the_end_Å": [2.1, 2.8], "an_O_ends_within_1_Å_of_where_it_was": false, "saddles_on_the_way": 3, "film's_change": {"furthest_move": "F by 2.28 Å", "move_over_0.5_Å": "1 F and 1 O", "bonds_broken": "1 Zn–O", "bonds_made": "1 Zn–O"}, "saddle": {"its_unstable_mode_moves_most": "O", "its_anions": [{"atom": "F", "its_metals_(and_how_many_O_each_has)": "Ga at 1.84 Å (3 O), Zn at 2.06 Å (3 O)", "Bader_charge_e": -0.79}], "moving_O's_metals": "Ga at 1.75 Å (3 O), Ga at 1.80 Å (4 O)", "atoms_within_3.5_Å_of_the_moving_O_xyz": "O 0.00 0.00 0.00; Ga -1.04 -0.91 -1.08; Ga -0.22 0.28 1.76; F -1.85 0.62 -1.70; Zn -1.29 2.26 -0.58; O 1.53 0.14 2.26; O 1.11 2.60 0.33; O -0.90 2.09 1.86; O -1.58 -0.84 2.44; O -2.32 -1.98 -0.20; O -0.45 -1.51 -2.65; Ga 1.88 2.19 -1.35; O 3.04 1.11 -0.35; Ga 2.47 1.59 1.42; Zn 1.95 -2.72 0.90; O 1.32 1.39 -2.92; O 2.85 -1.92 -0.61", "imaginary_wavenumber_cm⁻¹": 122}, "end": {"it_is": "a fluoride ion", "its_anions": [{"atom": "F", "its_metals_(and_how_many_O_each_has)": "Ga at 1.84 Å (3 O), Zn at 1.97 Å (3 O)", "Bader_charge_e": -0.79}]}, "end_over_the_start_eV": {"r²SCAN": -0.23, "HSE06": -0.27, "DD-PBE0": -0.28, "HISS": -0.3, "HSE06, relaxed": -0.28}, "barrier_eV": {"r²SCAN": 0.52, "HSE06": 0.52, "DD-PBE0": 0.54, "HISS": 0.57, "HSE06, relaxed": 0.52}, "barrier's_range_across_methods": {"eV": 0.05, "percent_of_their_mean": 9}, "zero-point_change_eV": -0.03, "rates": {"100 °C": {"prefactor_THz": 30.0, "log10_of_the_rate_per_second": {"r²SCAN": 6.4, "HSE06": 6.4, "DD-PBE0": 6.2, "HISS": 5.8, "HSE06, relaxed": 6.4}, "range_in_decades": 0.7}, "250 °C": {"prefactor_THz": 28.0, "log10_of_the_rate_per_second": {"r²SCAN": 8.4, "HSE06": 8.4, "DD-PBE0": 8.2, "HISS": 8.0, "HSE06, relaxed": 8.4}, "range_in_decades": 0.5}, "400 °C": {"prefactor_THz": 28.0, "log10_of_the_rate_per_second": {"r²SCAN": 9.5, "HSE06": 9.5, "DD-PBE0": 9.4, "HISS": 9.2, "HSE06, relaxed": 9.5}, "range_in_decades": 0.4}}}], "barriers_of_the_other_hops_that_were_found,_in_r²SCAN_at_the_lower_cutoff_eV": [0.84, 1.74], "notes": ["While its hops were searched, it settled 0.53 eV under the first search's lowest form, in r²SCAN, and they start from there.", "r²SCAN's search also met a minimum 0.80 eV under the start, with the defect 3.8 Å away and 2 of the atoms moved by over 0.5 Å."]}], "note_on_the_runs": "A run of rough relaxations has up to four, with the time of all and the steps of the longest.", "run_times": ["rough r²SCAN relaxations of a search, in our DFT code, 15 runs (174 atoms): 281 to 1,849 s each on 4 vCPUs (AMD EPYC, AMD EPYC 9755, Intel Xeon).", "rough r²SCAN bands, with their saddles and descents, in our DFT code, 20 runs (174 atoms): 322 to 4,453 s each on 4 vCPUs (AMD EPYC, AMD EPYC 9755, Intel Xeon).", "r²SCAN saddle search and single point, in our DFT code (174 atoms): 315 s on 8 vCPUs (AMD EPYC 9755).", "single points in HSE06, DD-PBE0, HISS, with the search for lower states, in our DFT code, 2 runs (174 atoms): 49 to 62 s each on one H100.", "HSE06 saddle search and single point, in our DFT code (174 atoms): 26 s on one H100.", "r²SCAN relaxation and single point, in our DFT code (174 atoms): 264 s on 8 vCPUs (AMD EPYC 9755).", "HSE06 relaxation and single point, in our DFT code (174 atoms): 22 s on one H100.", "the whole cell's rough r²SCAN force constants, by finite differences, in our DFT code, 2 runs (174 atoms): 214 to 224 s each on one H100."]}